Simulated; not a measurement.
{"formula": "RbLi2TaSe4", "space_group": "Ama2", "property": "effective masses", "method": {"name": "r²SCAN+rVV10 without spin–orbit coupling or phonons, as the bare bands' conductivity masses, averaged over each edge's carriers at 300 K", "program": "The DFT code and BoltzTraP2 26.3.1", "known_error": "In our tests against HSE06 with spin–orbit coupling, r²SCAN's mean masses were 8% off for the electrons of 12 semiconductors and 13% off for the holes of nine, which were mostly too light."}, "notes": ["A carrier's mass is the harmonic mean over directions.", "The distance to the next band is the least at one k-point, among the states within 0.1 eV of the edge.", "Spin–orbit coupling on its heavy atoms can change the masses markedly.", "Coordinates of k are in the reciprocal axes of the conventional cell.", "The remaining notes are on the crystal's structure and ground state.", "The gap in r²SCAN+rVV10 is typically 20 to 30% too narrow, by our tests."], "caution": "Some of these results are doubtful; see the notes after them.", "values": {"electron_mass_mₑ": 2.4, "electron_masses_by_direction_mₑ": {"along c": 1.5, "along a": 2.1, "along b": 9.4}, "electron_density_of_states_mass_mₑ": 3.0, "effective_density_of_conduction_states_at_300_K_per_cm3": 1.3e+20, "conduction_bottom_at": "Γ", "distance_to_the_next_conduction_band_eV": 0.0, "hole_mass_mₑ": 1.2, "hole_masses_by_direction_mₑ": {"along b": 1.1, "along a": 1.1, "along c": 1.7}, "hole_density_of_states_mass_mₑ": 1.2, "effective_density_of_valence_states_at_300_K_per_cm3": 3.3e+19, "valence_top_at": "zone-boundary point k = (0, 1, 0)", "distance_to_the_next_valence_band_eV": 0.49}, "structure": {"cell": {"a": 7.812, "b": 19.705, "c": 6.093}, "sites": [["Rb", "4b", 0.25, 0.1827, 0], ["Li", "4a", 0, 0, 0.3081], ["Li", "4b", 0.25, 0.392, 0.2482], ["Ta", "4b", 0.25, 0.3811, 0.7485], ["Se", "4b", 0.25, 0.2878, 0.502], ["Se", "4b", 0.25, 0.4849, 0.5388], ["Se", "8c", 0.0012, 0.3809, 0.9788]], "relaxed_in": "r²SCAN+rVV10", "starting_structure": "a guess, made by putting other elements into another crystal's structure, and relaxing or resizing it with learned potentials"}, "ground_state": {"method": "r²SCAN+rVV10", "program": "dft", "energy_above_hull_meV_per_atom": 21, "magnetic_order": "none"}, "notes_on_the_results": {"notes": ["With spin–orbit coupling the conduction bottom is at a point near k = (0, 0.33, 0), so the electrons' masses may differ from these."]}, "run_times": {"this_property": ["r²SCAN+rVV10 single point with band energies, 5 runs (16 atoms, 24 k-points): from 7 s (bands at 34 k-points) to 93 s (bands at 320 k-points) on 16 vCPUs, summing to 4.0 min.", "BoltzTraP2, band interpolation and Boltzmann transport (16 atoms, 8 bands, 380 irreducible k-points): 4 s on 4 vCPUs (AMD EPYC).", "Together these used 65 vCPU-minutes."]}}